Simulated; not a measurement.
{"formula": "MnNbTe5", "space_group": "Cmcm", "property": "magnetic ground state among collinear orders", "method": {"name": "r²SCAN+rVV10", "program": "dft", "known_error": "On metals of V to Ni other than oxides and halides in our tests, it told rightly whether a magnet has a net moment or is an antiferromagnet in 82 of 96, made strong magnets' net moments 14% too large on average, and gave moments to 13 of 22 that have no magnetic order. Its competing phases and elements may have used any of our builds. Put on one zero, their energies agreed within 0.13 meV per atom in nine of ten, but about one magnetic run in fifty ended in another state."}, "notes": ["The moments are spins alone, and a site's is that within a sphere whose radius is about 0.4 of its atom's shortest bond.", "A label such as Te2 counts that element's sites, in the structure's order.", "The values with spin–orbit coupling rest on a further run, with no atom moved and the spins started along c. All the others leave it out.", "Plain r²SCAN's moments in the antiferromagnetic metals that we tested were about right where the measured ones are large, but 1 to 2 μB too high where those are about 2 μB or less. Plain r²SCAN also gives moments, small or large, to many metals that have no magnetic order."], "caution": "Some of these results are doubtful; see the notes after them.", "structure": {"cell": {"a": 3.707, "b": 13.635, "c": 15.464}, "sites": [["Mn", "4a", 0, 0, 0], ["Nb", "4c", 0, 0.4883, 0.25], ["Te", "4c", 0, 0.8317, 0.25], ["Te", "8f", 0, 0.1013, 0.1476], ["Te", "8f", 0, 0.386, 0.0785]], "relaxed_in": "r²SCAN+rVV10", "starting_structure": "a guess, made by putting other elements into another crystal's structure, and relaxing or resizing it with learned potentials"}, "values": {"magnetic_order": "antiferromagnetic", "kind_of_order_is_decided_in_this_method": true, "net_moment_μB_per_formula_unit": 0.0, "site_moments_μB": {"Mn": [3.57, -3.57], "Te2": [0.04, -0.04], "Te3": [0.11, -0.11]}, "with_spin_orbit": {"sizes_of_spin_moments_μB": {"Mn": 3.55}}, "without_it_on_the_same_k_points": {"sizes_of_spin_moments_μB": {"Mn": 3.55}}, "list_of_orders": [{"order": "the ground state's order (spins opposed in none of the Mn–Mn pairs at 3.70 Å, all at 7.03 Å and all at 7.76 Å)", "energy_meV_per_magnetic_atom": -21}, {"order": "spins opposed in none of the Mn–Mn pairs at 3.70 Å, none at 7.03 Å and all at 7.76 Å", "energy_meV_per_magnetic_atom": -15.1}, {"order": "spins opposed in none of the Mn–Mn pairs at 3.70 Å, all at 7.03 Å and half at 7.76 Å", "energy_meV_per_magnetic_atom": -6.9}, {"order": "spins opposed in none of the Mn–Mn pairs at 3.70 Å, none at 7.03 Å and half at 7.76 Å", "energy_meV_per_magnetic_atom": -6.6}, {"order": "parallel spins", "energy_meV_per_magnetic_atom": 0}, {"order": "spins opposed in all of the Mn–Mn pairs at 3.70 Å, half at 7.03 Å and none at 7.76 Å", "energy_meV_per_magnetic_atom": 14.9}]}, "ground_state": {"method": "r²SCAN+rVV10", "program": "dft", "energy_above_hull_meV_per_atom": 30}, "notes_on_the_results": {"notes": ["By their coarse meshes of k-points, the list's energies can be several meV off.", "Another structure of this formula, one built by analogy with a form of CrNbSe₅, in space group P2_1/m, lies 17 meV per atom below the crystal.", "Spins are parallel out to 3.71 Å, and opposed in all of the Mn–Mn pairs at 7.06 Å and in none at 7.41 Å. The spins form alternating (011) layers, 5.1 Å apart.", "This is the lowest state found from ten collinear starts. The list's distances and energies, per Mn, are from rougher runs with fewer k-points, on the structure relaxed from parallel spins. With the two compared states relaxed and with the full k-points, this state lies 20 meV per Mn below parallel spins. The list leaves out further states, from −5.6 up.", "By our own fit to the orders' energies, the couplings compete. So a non-collinear order, which this search leaves out, may be lower."]}}